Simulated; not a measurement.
{"formula": "Rb2WAs2O9", "space_group": "P-1", "property": "orbital make-up of the electronic states", "method": {"name": "r²SCAN, with Löwdin's projections of the states", "program": "our DFT code", "known_error": "In our tests on 61 crystals, our DFT code and VASP agreed within 0.05 eV on a centre and 1 point on a share nine times in ten, but another choice of orbitals often changes a share by 10 to 60% of itself, and typically moves a centre by 0.1 eV, or by 0.3 for an early metal's d and 0.7 for a metal's p."}, "notes": ["Our DFT code projects the states on free atoms' orbitals, made orthogonal by Löwdin's method, and our own script averages over energy, so counts and shares are approximate.", "A shell's centre is the mean energy of the middle 80% of its filled states, over all its element's atoms, and its marks are the means around their 10% and 90% points. Its count includes its share of the bonds, so a formally empty shell has one too.", "What a shell has below the lowest energy that is counted, as in the 2s bands of N, O and F, is left out, so its count can be short.", "Energies are from the valence-band top, and states are counted down to −12 eV, or −17 for Rb 4p and As 4s. A shell may have gaps between its marks, so its centre is a mean and needn't be a level. Weight in a distant band can pull a mark far out, and the centre too.", "The shares of the highest filled and the lowest empty state are means over any states that are degenerate with them. Those within 0.3 eV can differ, since a flatter band nearby can outweigh that state.", "The rest of the states lies in shells that aren't named, such as most elements' outer s, or in no orbital, as between the atoms. Most metals' empty p shells aren't projected on, so their neighbours' counts and shares take in part of that weight.", "These states are calculated without spin–orbit coupling, which would split Rb 4p and W 5d.", "The remaining notes are on the crystal's structure and ground state.", "In a wide-gap oxide of Ti, V, Nb, Ta, Mo or W, the gap in r²SCAN is typically 0 to 15% below the measured edge of absorption, by our tests."], "caution": "The crystal's structure or ground state is in some doubt; see the notes after the results.", "structure": {"cell": {"a": 7.493, "b": 7.483, "c": 9.146, "alpha": 69.63, "beta": 77.48, "gamma": 86.48}, "sites": [["Rb", "2i", 0.0822, 0.221, 0.127], ["Rb", "2i", 0.1833, 0.3296, 0.6263], ["W", "2i", 0.4322, 0.7387, 0.7593], ["As", "2i", 0.3221, 0.8381, 0.4107], ["As", "2i", 0.3326, 0.6832, 0.138], ["O", "2i", 0.1188, 0.7396, 0.4793], ["O", "2i", 0.1313, 0.7753, 0.1205], ["O", "2i", 0.2753, 0.5499, 0.8513], ["O", "2i", 0.2874, 0.9318, 0.7255], ["O", "2i", 0.3306, 0.0765, 0.3465], ["O", "2i", 0.3348, 0.4463, 0.2347], ["O", "2i", 0.4446, 0.7812, 0.2441], ["O", "2i", 0.4648, 0.7319, 0.5393], ["O", "2i", 0.4876, 0.7467, 0.9598]], "relaxed_in": "r²SCAN", "starting_structure": "a guess, made by putting other elements into another crystal's structure, and relaxing or resizing it with learned potentials"}, "values": {"filled_shells": {"Rb 4p": {"electrons_per_atom": 6.0, "centre_eV": -7.87, "lower_mark_eV": -8.1, "upper_mark_eV": -7.5}, "W 5d": {"electrons_per_atom": 3.1, "centre_eV": -3.69, "lower_mark_eV": -5.8, "upper_mark_eV": -2.0}, "As 4s": {"electrons_per_atom": 0.5, "centre_eV": -8.33, "lower_mark_eV": -9.5, "upper_mark_eV": -5.4}, "As 4p": {"electrons_per_atom": 1.2, "centre_eV": -4.42, "lower_mark_eV": -6.7, "upper_mark_eV": -1.7}, "O 2p": {"electrons_per_atom": 4.9, "centre_eV": -2.05, "lower_mark_eV": -5.6, "upper_mark_eV": -0.3}}, "shares_within_0.3_eV_of_the_valence_band_top_percent": {"O 2p": 97, "As 4p": 1, "the rest": 2}, "shares_within_0.3_eV_of_the_conduction_band_bottom_percent": {"W 5d": 55, "O 2p": 28, "As 4s": 6, "As 4p": 2, "the rest": 8}, "shares_of_the_highest_filled_state_percent": {"O 2p": 98, "the rest": 2}, "shares_of_the_lowest_empty_state_percent": {"W 5d": 53, "O 2p": 26, "As 4s": 8, "As 4p": 2, "the rest": 11}}, "ground_state": {"method": "r²SCAN", "program": "our DFT code", "energy_above_hull_meV_per_atom": 0, "magnetic_order": "none"}, "notes_on_the_results": {"notes": ["The highest energy at which Rb 4p holds most of the states is −7.49 eV, with no empty range between that and the next filled states.", "The remaining notes are on the crystal's structure and ground state.", "The crystal's relaxation moved far from the starting structure."]}, "run_times": {"this_property": ["Our DFT code, r²SCAN single point with density of states (28 atoms, 48 k-points, 448-point k-mesh for the density of states): 2.9 min on 16 vCPUs (Intel Xeon)."]}}